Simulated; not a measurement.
{"material": "P-3m1 Ge₂Sb₂Te₅(0001) on P6₃mc ZnS(0001)A [4H polytype]", "family": "junctions of semiconductors and insulators", "design": {"substrate": "ZnS P6_3mc", "film": "Ge2Sb2Te5", "fit": 1}, "method": "One abrupt interface between two stoichiometric slabs in vacuum, at 0 K, with the film strained to the substrate. Indices are on the axes of each space group's standard setting. Each crystal was relaxed beforehand in r²SCAN+rVV10 in VASP. The learned potential PET-MAD ranked its faces and endings, and with D3 chose the arrangement, and but for magnetic metals and some other magnets set the film's thinning and inner displacements and each slab's far face, which DFT holds as they are. r²SCAN+rVV10 in our DFT code (PAW, 480 eV, dipole correction) relaxed up to 6 Å on each side of the interface, and the same atoms of each slab alone, for up to three pairs of endings. The values are those of the pair with the highest work of separation less the cost of its two cuts, which is the potential's less what the bare slabs gain in DFT. Band edges are those of the unstrained bulk crystals in HSE06, plus any spin–orbit shift from r²SCAN in VASP, lined up by the atoms' potentials in each slab's middle, and followed to the interface along any field there.", "check_against_measurements": {"summary": "The valence offsets were compared with published measurements on 103 pairs, whatever face was measured, and the conduction offsets on 40, many of them derived from measured gaps. They were 0.91 and 0.93 eV off (root mean square). Half of the valence offsets were within 0.38 eV, but 19 missed by over 1 eV, and the worst by 3.9 eV. Sorted afterwards, those with a face that is said to be made neutral by a partly filled plane, or with a warning of a field, did no better than predicting no change, and those with a gap of over 6 eV were about 1.2 eV off. The work and the dipole are unchecked. About a fifth of the library was added after this comparison: most of its magnets, ordered alloys and semimetals, every crystal of over 24 atoms, and those with Pr, Nd or a noble gas.", "properties": {"valence offset": {"bar": "missed, with a mean error in a change of 0.92 eV, against a bar of 0.35 and 1.76 for predicting no change", "least_change_taken_as_resolved": "0.95 eV"}, "conduction offset": {"bar": "missed, with a mean error in a change of 0.70 eV, against a bar of 0.35 and 1.42 for predicting no change", "least_change_taken_as_resolved": "0.95 eV"}}}, "warnings": ["Spin–orbit coupling may close or invert Ge₂Sb₂Te₅'s gap, which these edges don't allow for, so they may be out by a few tenths of an eV.", "Ge₂Sb₂Te₅ is a small ordered cell, which stands for a crystal whose mixed atoms are usually disordered. Its gap and band edges may differ from a random one's by a few tenths of an eV.", "Nothing tests how far the two crystals would react in time, or whether this interface could be grown. Other faces, endings or oxygen contents can give very different values."], "caution": "Some of these results are doubtful; see the notes after them.", "substrate": {"formula": "ZnS", "space_group": "P6_3mc", "lattice_lengths_A": [3.796, 3.796, 12.425], "face": "(0001)A", "cells_in_the_ending": 4, "outer_planes_before_relaxing": "S, Zn₄ at 2.3 Å", "on_the_relaxed_bare_face": "each element's outermost atom lies at a depth of 0.0 Å for S and 1.4 Å for Zn", "hse06_gap_eV": 3.44, "r2scan_rvv10_gap_without_spin_orbit_coupling_eV": 2.73, "spin_orbit_coupling_included": true, "bare_ionisation_energy_eV": 6.93, "bare_electron_affinity_eV": 3.49}, "film": {"formula": "Ge2Sb2Te5", "space_group": "P-3m1", "lattice_lengths_A": [4.243, 4.243, 17.33], "face": "(0001)", "cells_in_the_ending": 1, "outer_planes_before_relaxing": "Te, Sb at 1.7 Å", "on_the_relaxed_bare_face": "each element's outermost atom lies at a depth of 0.0 Å for Te, 1.6 Å for Sb and 5.3 Å for Ge", "note": "The lattice lengths are the unstrained crystal's, and the bare levels the strained film's.", "hse06_gap_eV": 0.33, "r2scan_rvv10_gap_without_spin_orbit_coupling_eV": 0.37, "spin_orbit_coupling_included": true, "bare_ionisation_energy_eV": 4.91, "bare_electron_affinity_eV": 4.58}, "fit": "3 cells of Ge₂Sb₂Te₅(0001) on 4 of ZnS(0001)A, with [10-10] along [11-20], in 49.9 Å² and 118 atoms; the film is strained by +3.3% and +3.3% in the plane and −3.1% along its normal", "values": {"valence_offset_eV": 2.07, "conduction_offset_eV": -1.04, "work_of_separation_J_per_m2": 0.45, "shortest_distance_across_A": 2.55, "interface_dipole_eV": 0.05, "alignment": "straddling (type I), with the lower conduction edge in Ge₂Sb₂Te₅ and the higher valence edge in Ge₂Sb₂Te₅"}, "standard_errors": {}, "definitions": {"valence_offset_eV": "The film's valence edge less the substrate's.", "conduction_offset_eV": "The film's conduction edge less the substrate's.", "work_of_separation_J_per_m2": "The energy to part the interface into two relaxed slabs, with the film still strained.", "shortest_distance_across_A": "The shortest distance between an atom of the substrate and one of the film.", "interface_dipole_eV": "How far joining raises the film's levels against the substrate's, from where a common vacuum level puts them."}, "search": ["the learned potential PET-MAD, with D3's dispersion, relaxed 32 placings of 2 pairs of endings, and has a work of separation of 0.43 J/m² for this one", "ZnS(0001)A is made neutral by a partly filled outer plane, and ends, before relaxing and in 4 cells of its face, in S, Zn₄ at 2.3 Å", "Ge₂Sb₂Te₅ ends, before relaxing and in one cell of its face, in Te, Sb at 1.7 Å", "this ZnS is the 4H polytype, with four planes of anions to a repeat"], "other_endings": ["in the same DFT with ZnS ending in another arrangement of the same planes, which ranks 0.05 J/m² behind: valence offset +2.07 eV, conduction offset −1.04 eV, dipole +0.02 eV and work of separation 0.45 J/m², with a bare ionisation energy of 6.96 eV for ZnS and Sb–S nearest across (its joined cell's furthest atom, of Sb, moved 1.04 Å; less sure, for a rearranged bare slab)"], "bonding": "shortest distance across 2.55 Å (Sb–S, the film's atom first); contacts within 1.17 times their covalent radii and 0.7 Å of both atoms' shortest: Sb–S 4.0 per nm² at 2.55–2.67 Å, Te–Zn 6.0 per nm² at 2.62–2.76 Å", "structure": {"cell_A": [[7.592, 0.0, 0.0], [-3.796, 6.575, 0.0], [0.0, 0.0, 69.12]], "symbols": "S S S Zn Zn Zn Zn S S S S Zn Zn Zn Zn S S S S Zn Zn Zn Zn S S S S Zn Zn Zn Zn S S S S Zn Zn Zn Zn S S S S Zn Zn Zn Zn S S S S Zn Zn Zn Zn S S S S Zn Zn Zn Zn S Te Sb Te Ge Te Ge Te Sb Te Te Sb Te Ge Te Ge Te Sb Te Te Sb Te Ge Te Ge Te Sb Te Te Sb Te Ge Te Ge Te Sb Te Te Sb Te Ge Te Ge Te Sb Te Te Sb Te Ge Te Ge Te Sb Te", "substrate_atoms": 64, "positions_from_the_learned_potential_A": [[1.86, 5.5, 6.52], [3.79, 2.16, 6.52], [-1.86, 5.51, 6.52], [3.79, 6.14, 7.45], [5.31, 3.52, 7.45], [3.8, 0.01, 7.4], [2.28, 3.52, 7.45], [-0.0, 0.02, 9.71], [-1.89, 3.28, 9.71], [3.8, 0.0, 9.74], [1.88, 3.28, 9.71], [5.68, 1.09, 10.5], [3.79, 4.39, 10.51], [1.91, 1.09, 10.5], [-0.0, 4.41, 10.5], [5.69, 1.1, 12.83], [3.8, 4.38, 12.83], [1.9, 1.1, 12.83], [0.0, 4.38, 12.83], [0.0, 0.0, 13.61], [-1.9, 3.29, 13.61], [0.0, 6.57, 13.61], [1.9, 3.29, 13.61], [0.0, 0.0, 15.93], [-1.9, 3.29, 15.93], [0.0, 6.57, 15.93], [1.9, 3.29, 15.93], [1.9, 5.48, 16.71], [3.8, 2.19, 16.71], [-1.9, 5.48, 16.71], [0.0, 2.19, 16.71], [1.9, 5.48, 19.04], [3.8, 2.19, 19.04], [-1.9, 5.48, 19.04], [0.0, 2.19, 19.04], [0.0, 0.0, 19.82], [-1.9, 3.29, 19.82], [0.0, 6.57, 19.82], [1.9, 3.29, 19.82], [0.0, 0.0, 22.15], [-1.9, 3.29, 22.15], [0.0, 6.57, 22.15], [1.9, 3.29, 22.15], [5.69, 1.1, 22.93], [3.8, 4.38, 22.93], [1.9, 1.1, 22.93], [0.0, 4.38, 22.93], [5.7, 1.07, 25.26], [3.8, 4.38, 25.25], [1.9, 1.11, 25.25], [-0.02, 4.38, 25.27], [-3.77, 6.57, 26.02], [5.68, 3.26, 26.02], [-0.02, 6.57, 26.04], [1.89, 3.3, 26.02], [-3.72, 6.56, 28.35], [5.68, 3.22, 28.34], [-0.03, 6.57, 28.38], [1.91, 3.32, 28.35], [1.94, 5.52, 29.06], [3.77, 2.2, 29.19], [-1.89, 5.4, 29.22], [0.03, 2.19, 29.09], [-0.23, 2.11, 31.39], [3.71, 4.4, 62.6], [1.04, 0.01, 60.96], [-1.34, 4.41, 59.0], [3.48, 4.37, 57.34], [1.19, 0.03, 55.65], [-1.57, 4.38, 53.97], [3.7, 4.42, 52.33], [1.03, 0.02, 50.37], [-1.39, 4.42, 48.73], [3.68, 4.39, 45.77], [-2.78, 6.57, 44.14], [-1.37, 4.4, 42.18], [3.48, 4.37, 40.55], [1.19, 0.03, 38.85], [-1.57, 4.38, 37.17], [3.67, 4.38, 35.31], [-3.47, 6.54, 33.08], [-1.83, 4.78, 31.76], [-0.09, 2.21, 62.6], [1.04, 4.39, 60.96], [2.45, 2.21, 59.0], [-0.31, 2.18, 57.34], [1.19, 4.41, 55.65], [2.23, 2.19, 53.97], [-0.1, 2.22, 52.33], [1.03, 4.4, 50.37], [2.41, 2.23, 48.73], [-0.11, 2.2, 45.77], [1.02, 4.38, 44.14], [2.43, 2.21, 42.18], [-0.31, 2.18, 40.55], [1.19, 4.41, 38.85], [2.23, 2.19, 37.17], [-0.11, 2.19, 35.77], [1.1, 3.59, 32.96], [3.05, 1.9, 31.78], [3.71, 0.02, 62.6], [4.83, 2.2, 60.96], [6.25, 0.02, 59.0], [-0.31, 6.57, 57.34], [4.99, 2.22, 55.65], [6.02, 0.0, 53.97], [3.7, 0.03, 52.33], [4.82, 2.21, 50.37], [6.21, 0.04, 48.73], [3.68, 0.01, 45.77], [4.82, 2.18, 44.14], [6.23, 0.01, 42.18], [-0.31, 6.57, 40.55], [4.99, 2.22, 38.85], [6.02, 0.0, 37.17], [3.81, 0.09, 35.41], [4.96, 2.25, 33.83], [1.71, 5.99, 31.63]], "relaxed_positions_A": [[1.86, 5.5, 6.52], [3.79, 2.16, 6.52], [-1.86, 5.51, 6.52], [3.79, 6.14, 7.45], [5.31, 3.52, 7.45], [3.8, 0.01, 7.4], [2.28, 3.52, 7.45], [-0.0, 0.02, 9.71], [-1.89, 3.28, 9.71], [3.8, 0.0, 9.74], [1.88, 3.28, 9.71], [5.68, 1.09, 10.5], [3.79, 4.39, 10.51], [1.91, 1.09, 10.5], [-0.0, 4.41, 10.5], [5.69, 1.1, 12.83], [3.8, 4.38, 12.83], [1.9, 1.1, 12.83], [0.0, 4.38, 12.83], [0.0, 0.0, 13.61], [-1.9, 3.29, 13.61], [0.0, 6.57, 13.61], [1.9, 3.29, 13.61], [0.0, 0.0, 15.93], [-1.9, 3.29, 15.93], [0.0, 6.57, 15.93], [1.9, 3.29, 15.93], [1.9, 5.48, 16.71], [3.8, 2.19, 16.71], [-1.9, 5.48, 16.71], [0.0, 2.19, 16.71], [1.9, 5.48, 19.04], [3.8, 2.19, 19.04], [-1.9, 5.48, 19.04], [0.0, 2.19, 19.04], [0.0, 0.0, 19.82], [-1.9, 3.29, 19.82], [0.0, 6.57, 19.82], [1.9, 3.29, 19.82], [0.0, 0.0, 22.15], [-1.9, 3.29, 22.15], [0.0, 6.57, 22.15], [1.9, 3.29, 22.15], [5.69, 1.1, 22.93], [3.8, 4.38, 22.93], [1.9, 1.1, 22.93], [0.0, 4.38, 22.93], [5.69, 1.06, 25.25], [3.8, 4.37, 25.25], [1.91, 1.1, 25.25], [-0.02, 4.37, 25.27], [-3.77, 6.56, 26.01], [5.68, 3.25, 26.02], [-0.01, 6.57, 26.05], [1.89, 3.29, 26.03], [-3.72, 6.54, 28.33], [5.66, 3.2, 28.34], [-0.02, 6.57, 28.38], [1.9, 3.32, 28.36], [1.95, 5.52, 29.08], [3.75, 2.19, 29.23], [-1.87, 5.39, 29.17], [0.03, 2.16, 29.08], [-0.26, 2.08, 31.36], [3.74, 4.44, 62.65], [1.06, 0.05, 61.01], [-1.32, 4.44, 59.04], [3.51, 4.41, 57.39], [1.22, 0.06, 55.69], [-1.54, 4.42, 54.02], [3.72, 4.45, 52.37], [1.06, 0.06, 50.42], [-1.36, 4.46, 48.77], [3.71, 4.43, 45.82], [-2.75, 6.61, 44.19], [-1.34, 4.43, 42.23], [3.51, 4.41, 40.6], [1.22, 0.06, 38.9], [-1.54, 4.42, 37.22], [3.73, 4.42, 35.39], [-3.34, 6.64, 32.98], [-1.88, 4.71, 31.69], [-0.06, 2.25, 62.65], [1.06, 4.43, 61.01], [2.48, 2.25, 59.04], [-0.29, 2.22, 57.39], [1.22, 4.45, 55.69], [2.25, 2.23, 54.02], [-0.07, 2.26, 52.37], [1.06, 4.44, 50.42], [2.44, 2.27, 48.77], [-0.09, 2.23, 45.82], [1.05, 4.41, 44.19], [2.46, 2.24, 42.23], [-0.29, 2.22, 40.6], [1.22, 4.45, 38.9], [2.25, 2.23, 37.22], [-0.08, 2.24, 35.81], [0.99, 3.67, 32.92], [3.03, 1.94, 31.88], [3.74, 0.06, 62.65], [4.86, 2.24, 61.01], [6.27, 0.06, 59.04], [-0.29, 6.6, 57.39], [5.02, 2.25, 55.69], [6.05, 0.04, 54.02], [3.72, 0.07, 52.37], [4.85, 2.25, 50.42], [6.23, 0.07, 48.77], [3.71, 0.04, 45.82], [4.84, 2.22, 44.19], [6.25, 0.05, 42.23], [-0.29, 6.6, 40.6], [5.02, 2.25, 38.9], [6.05, 0.04, 37.22], [3.79, 0.12, 35.5], [4.94, 2.24, 33.99], [1.75, 6.04, 31.64]], "largest_force_eV_per_A": 0.04}, "notes_on_the_results": {"warnings": ["ZnS's bare levels, and so the dipole, are those of its partly filled plane, and may be far from a real surface's. So may the line-up, where the crystals hardly bond.", "Alone, the slab of ZnS has rearranged, moving an atom of S by 2.3 Å. Its bare levels are that slab's, and the work is measured against it."]}, "run_times": ["structure search with the learned potential PET-MAD and D3 (118 atoms): 266 s on 16 vCPUs (AMD EPYC).", "r²SCAN+rVV10 potentials and edges of a bulk crystal in our DFT code, 2 runs (8 to 9 atoms): 7 to 9 s each on 16 vCPUs (AMD EPYC).", "HSE06 band edges of a bulk crystal in our DFT code, 2 runs (8 to 9 atoms): 17 to 20 s each on 16 vCPUs (AMD EPYC, Intel Xeon).", "r²SCAN+rVV10 relaxation of a slab in our DFT code, 5 runs (54 to 118 atoms): 72 to 814 s each on 16 vCPUs (AMD EPYC, Intel Xeon).", "r²SCAN+rVV10 single point of a slab in our DFT code, 5 runs (54 to 118 atoms): 31 to 181 s each on 16 vCPUs (AMD EPYC, Intel Xeon)."]}